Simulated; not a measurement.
{"material": "R-3m Ba₂NF(10-14) on I4₁/amd BaCu₂O₂(001)", "family": "junctions of semiconductors and insulators", "design": {"substrate": "BaCu2O2", "film": "Ba2NF", "fit": 1}, "method": "One abrupt interface between two stoichiometric slabs in vacuum, at 0 K, with the film strained to the substrate. Indices are on the axes of each space group's standard setting. Each crystal was relaxed beforehand in r²SCAN+rVV10 in VASP. The learned potential PET-MAD ranked its faces and endings, and with D3 chose the arrangement, and but for magnetic metals and some other magnets set the film's thinning and inner displacements and each slab's far face, which DFT holds as they are. r²SCAN+rVV10 in our DFT code (PAW, 480 eV, dipole correction) relaxed up to 6 Å on each side of the interface, and the same atoms of each slab alone, for up to three pairs of endings. The values are those of the pair with the highest work of separation less the cost of its two cuts, which is the potential's less what the bare slabs gain in DFT. Band edges are those of the unstrained bulk crystals in HSE06, plus any spin–orbit shift from r²SCAN in VASP, lined up by the atoms' potentials in each slab's middle, and followed to the interface along any field there.", "check_against_measurements": {"summary": "The valence offsets were compared with published measurements on 103 pairs, whatever face was measured, and the conduction offsets on 40, many of them derived from measured gaps. They were 0.91 and 0.93 eV off (root mean square). Half of the valence offsets were within 0.38 eV, but 19 missed by over 1 eV, and the worst by 3.9 eV. Sorted afterwards, those with a face that is said to be made neutral by a partly filled plane, or with a warning of a field, did no better than predicting no change, and those with a gap of over 6 eV were about 1.2 eV off. The work and the dipole are unchecked. About a fifth of the library was added after this comparison: most of its magnets, ordered alloys and semimetals, every crystal of over 24 atoms, and those with Pr, Nd or a noble gas.", "properties": {"valence offset": {"bar": "missed, with a mean error in a change of 0.92 eV, against a bar of 0.35 and 1.76 for predicting no change", "least_change_taken_as_resolved": "0.95 eV"}, "conduction offset": {"bar": "missed, with a mean error in a change of 0.70 eV, against a bar of 0.35 and 1.42 for predicting no change", "least_change_taken_as_resolved": "0.95 eV"}}}, "known_limit": "Our DFT code often warns that a k-mesh, which is shifted off Γ, lacks the crystal's symmetry. For 107 bulk crystals with that warning, the HSE06 gaps were within 0.1 eV of VASP's. Its effect on the slabs is untested.", "warnings": ["Nothing tests how far the two crystals would react in time, or whether this interface could be grown. Other faces, endings or oxygen contents can give very different values."], "caution": "Some of these results are doubtful; see the notes after them.", "substrate": {"formula": "BaCu2O2", "space_group": "I4_1/amd", "lattice_lengths_A": [5.693, 5.693, 10.027], "face": "(001)", "cells_in_the_ending": 1, "outer_planes_before_relaxing": "Cu, BaO₂ at 1.3 Å, Cu₂ at 2.5 Å (the cut goes through a plane of Cu₂, and leaves it partly filled, with Cu)", "on_the_relaxed_bare_face": "each element's outermost atom lies at a depth of 0.0 Å for Ba, 0.0 Å for O and 0.0 Å for Cu", "hse06_gap_eV": 2.58, "r2scan_rvv10_gap_without_spin_orbit_coupling_eV": 1.58, "spin_orbit_coupling_included": true, "bare_ionisation_energy_eV": 4.2, "bare_electron_affinity_eV": 1.62}, "film": {"formula": "Ba2NF", "space_group": "R-3m", "lattice_lengths_A": [3.977, 3.977, 19.709], "face": "(10-14)", "cells_in_the_ending": 1, "outer_planes_before_relaxing": "Ba₂NF, Ba₂NF at 2.9 Å", "on_the_relaxed_bare_face": "each element's outermost atom lies at a depth of 0.0 Å for Ba, 0.2 Å for F and 0.3 Å for N", "note": "The lattice lengths are the unstrained crystal's, and the bare levels the strained film's.", "hse06_gap_eV": 1.84, "r2scan_rvv10_gap_without_spin_orbit_coupling_eV": 1.1, "spin_orbit_coupling_included": true, "bare_ionisation_energy_eV": 2.95, "bare_electron_affinity_eV": 1.11}, "fit": "2 cells of Ba₂NF(10-14) on 2 of BaCu₂O₂(001), with [20-2-1] along [110], in 64.8 Å² and 144 atoms; the film is strained by +1.2% and +0.4% in the plane and −0.2% along its normal", "values": {"valence_offset_eV": 0.72, "conduction_offset_eV": -0.03, "work_of_separation_J_per_m2": 1.46, "shortest_distance_across_A": 1.87, "interface_dipole_eV": -0.53, "alignment": "between types I and II, as the two conduction edges are nearly level"}, "standard_errors": {}, "definitions": {"valence_offset_eV": "The film's valence edge less the substrate's.", "conduction_offset_eV": "The film's conduction edge less the substrate's.", "work_of_separation_J_per_m2": "The energy to part the interface into two relaxed slabs, with the film still strained.", "shortest_distance_across_A": "The shortest distance between an atom of the substrate and one of the film.", "interface_dipole_eV": "How far joining raises the film's levels against the substrate's, from where a common vacuum level puts them."}, "search": ["the learned potential PET-MAD, with D3's dispersion, relaxed 32 placings, and has a work of separation of 1.50 J/m² for this one", "BaCu₂O₂ ends, before relaxing and in one cell of its face, in Cu, BaO₂ at 1.3 Å, Cu₂ at 2.5 Å (the cut goes through a plane of Cu₂, and leaves it partly filled, with Cu)", "Ba₂NF ends, before relaxing and in one cell of its face, in Ba₂NF, Ba₂NF at 2.9 Å"], "other_endings": [], "bonding": "shortest distance across 1.87 Å (N–Cu, the film's atom first); contacts within 1.17 times their covalent radii and 0.7 Å of both atoms' shortest: N–Cu 1.5 per nm² at 1.87 Å, Ba–O 6.2 per nm² at 2.54–2.77 Å, N–Ba 1.5 per nm² at 2.72 Å, F–Ba 1.5 per nm² at 2.74 Å", "structure": {"cell_A": [[5.693, 5.693, 0.0], [-5.693, 5.693, 0.0], [0.0, 0.0, 53.76]], "symbols": "Cu O Ba O Cu Cu O Ba O Cu Cu O Ba O Cu Cu O Ba O Cu Cu O Ba O Cu Cu O Ba O Cu Cu O Ba O Cu Cu O Ba O Cu Cu O Ba O Cu Cu O Ba O Cu Cu O Ba O Cu Cu O Ba O Cu Cu O Ba O Cu Cu O Ba O Cu Cu O Ba O Cu Cu O Ba O Cu Ba N F Ba Ba N F Ba Ba N F Ba Ba N F Ba Ba N F Ba Ba N F Ba Ba N F Ba Ba N F Ba Ba N F Ba Ba N F Ba Ba N F Ba Ba N F Ba Ba N F Ba Ba N F Ba Ba N F Ba Ba N F Ba", "substrate_atoms": 80, "positions_from_the_learned_potential_A": [[-0.01, 1.82, 6.83], [5.66, 5.71, 6.8], [-2.85, 5.62, 6.77], [2.84, 2.89, 7.18], [-1.5, 8.59, 8.38], [1.48, 2.89, 8.37], [-0.01, 2.95, 9.44], [-0.01, 0.01, 9.41], [2.84, 5.7, 9.48], [2.84, 4.25, 10.63], [-2.85, 7.14, 10.64], [2.85, 2.85, 11.84], [0.0, 2.85, 11.95], [5.69, 5.69, 12.05], [-4.27, 5.69, 13.2], [-1.42, 5.69, 13.2], [-2.85, 5.69, 14.35], [2.85, 2.85, 14.45], [-0.0, 8.54, 14.56], [0.0, 1.42, 15.71], [-0.0, 4.27, 15.71], [0.0, 0.0, 16.86], [-2.85, 5.69, 16.96], [2.85, 2.85, 17.06], [-1.42, 8.54, 18.21], [1.42, 2.85, 18.21], [0.0, 2.85, 19.36], [0.0, 0.0, 19.47], [2.85, 5.69, 19.57], [2.84, 4.27, 20.72], [-2.84, 7.11, 20.72], [-2.85, 8.54, 21.87], [-0.02, 2.79, 22.02], [0.04, 0.05, 22.13], [-4.26, 5.68, 23.31], [-1.48, 5.7, 23.17], [-2.8, 5.66, 24.43], [-2.75, 8.48, 24.44], [-0.0, 8.75, 24.53], [-0.02, 4.69, 24.74], [-0.01, 7.51, 6.83], [-0.04, 5.71, 6.8], [2.85, 5.62, 6.77], [-2.85, 2.89, 7.18], [-1.5, 2.9, 8.38], [1.48, 8.59, 8.37], [-0.01, 8.65, 9.44], [-0.01, 5.7, 9.41], [-2.85, 5.7, 9.48], [-2.85, 4.25, 10.63], [2.85, 7.14, 10.64], [-2.85, 2.85, 11.84], [0.0, 8.54, 11.95], [-0.0, 5.69, 12.05], [1.42, 5.69, 13.2], [4.27, 5.69, 13.2], [2.85, 5.69, 14.35], [2.85, 8.54, 14.45], [-0.0, 2.85, 14.56], [0.0, 7.12, 15.71], [-0.0, 9.96, 15.71], [0.0, 5.69, 16.86], [2.85, 5.69, 16.96], [2.85, 8.54, 17.06], [-1.42, 2.85, 18.21], [1.42, 8.54, 18.21], [0.0, 8.54, 19.36], [0.0, 5.69, 19.47], [-2.85, 5.69, 19.57], [-2.83, 4.26, 20.69], [2.85, 7.12, 20.71], [-2.82, 2.85, 21.84], [0.02, 8.6, 21.98], [-0.05, 5.79, 22.03], [1.44, 5.69, 23.09], [4.27, 5.67, 23.24], [2.8, 5.62, 24.32], [2.69, 8.37, 24.48], [0.25, 2.88, 24.66], [-0.02, 10.36, 25.49], [-5.31, 5.79, 46.99], [0.15, 2.69, 46.67], [3.11, 5.6, 46.84], [0.17, 5.46, 46.8], [0.32, 2.81, 44.13], [0.25, 5.57, 44.14], [-2.64, 2.7, 44.22], [2.98, 5.45, 44.03], [-2.61, 8.46, 41.32], [3.03, 5.47, 41.26], [0.18, 2.62, 41.25], [2.98, 8.19, 41.18], [3.06, 5.59, 38.5], [3.0, 8.29, 38.44], [0.15, 5.45, 38.44], [0.11, 2.48, 38.37], [-5.5, 5.57, 35.69], [0.14, 2.58, 35.63], [2.98, 5.42, 35.62], [0.09, 5.3, 35.55], [0.17, 2.7, 32.87], [0.11, 5.4, 32.81], [2.96, 8.25, 32.81], [2.92, 5.28, 32.73], [-2.66, 8.31, 30.07], [2.9, 5.36, 30.0], [0.07, 2.49, 29.95], [2.82, 8.08, 29.89], [2.91, 5.43, 27.12], [-0.02, 11.04, 27.21], [-2.86, 8.13, 27.18], [-0.1, 2.32, 27.08], [-2.46, 2.94, 46.99], [-2.7, 5.54, 46.67], [0.26, 8.45, 46.84], [-2.68, 8.31, 46.8], [-2.52, 5.65, 44.13], [-2.6, 8.42, 44.14], [-5.48, 5.55, 44.22], [0.13, 8.3, 44.03], [0.23, 5.61, 41.32], [0.18, 8.32, 41.26], [-2.67, 5.47, 41.25], [0.13, 11.04, 41.18], [0.21, 8.44, 38.5], [0.16, 11.14, 38.44], [-2.69, 8.29, 38.44], [-2.73, 5.32, 38.37], [-2.66, 2.72, 35.69], [-2.71, 5.43, 35.63], [0.13, 8.27, 35.62], [-2.76, 8.15, 35.55], [-2.68, 5.55, 32.87], [-2.73, 8.25, 32.81], [0.11, 11.09, 32.81], [0.07, 8.12, 32.73], [0.19, 5.43, 30.11], [0.06, 8.18, 30.04], [-2.79, 5.37, 29.87], [-0.05, 10.91, 29.82], [0.15, 8.0, 27.26], [2.83, 8.2, 27.2], [-0.06, 5.25, 27.27], [-2.92, 5.21, 27.06]], "relaxed_positions_A": [[-0.01, 1.82, 6.83], [5.66, 5.71, 6.8], [-2.85, 5.62, 6.77], [2.84, 2.89, 7.18], [-1.5, 8.59, 8.38], [1.48, 2.89, 8.37], [-0.01, 2.95, 9.44], [-0.01, 0.01, 9.41], [2.84, 5.7, 9.48], [2.84, 4.25, 10.63], [-2.85, 7.14, 10.64], [2.85, 2.85, 11.84], [0.0, 2.85, 11.95], [5.69, 5.69, 12.05], [-4.27, 5.69, 13.2], [-1.42, 5.69, 13.2], [-2.85, 5.69, 14.35], [2.85, 2.85, 14.45], [0.0, 8.54, 14.56], [0.0, 1.42, 15.71], [0.0, 4.27, 15.71], [0.0, 0.0, 16.86], [-2.85, 5.69, 16.96], [2.85, 2.85, 17.06], [-1.42, 8.54, 18.21], [1.42, 2.85, 18.21], [0.0, 2.85, 19.36], [0.0, 0.0, 19.47], [2.85, 5.69, 19.57], [2.84, 4.27, 20.71], [-2.84, 7.12, 20.7], [-2.85, 8.54, 21.85], [-0.01, 2.8, 22.02], [0.04, 0.03, 22.15], [-4.26, 5.66, 23.33], [-1.42, 5.68, 23.23], [-2.78, 5.65, 24.43], [-2.77, 8.46, 24.43], [-0.02, 8.76, 24.55], [0.02, 4.72, 24.92], [-0.01, 7.51, 6.83], [-0.04, 5.71, 6.8], [2.85, 5.62, 6.77], [-2.85, 2.89, 7.18], [-1.5, 2.9, 8.38], [1.48, 8.59, 8.37], [-0.01, 8.65, 9.44], [-0.01, 5.7, 9.41], [-2.85, 5.7, 9.48], [-2.85, 4.25, 10.63], [2.85, 7.14, 10.64], [-2.85, 2.85, 11.84], [0.0, 8.54, 11.95], [0.0, 5.69, 12.05], [1.42, 5.69, 13.2], [4.27, 5.69, 13.2], [2.85, 5.69, 14.35], [2.85, 8.54, 14.45], [0.0, 2.85, 14.56], [0.0, 7.12, 15.71], [0.0, 9.96, 15.71], [0.0, 5.69, 16.86], [2.85, 5.69, 16.96], [2.85, 8.54, 17.06], [-1.42, 2.85, 18.21], [1.42, 8.54, 18.21], [0.0, 8.54, 19.36], [0.0, 5.69, 19.47], [-2.85, 5.69, 19.57], [-2.83, 4.26, 20.69], [2.85, 7.12, 20.69], [-2.82, 2.85, 21.83], [0.03, 8.58, 21.99], [-0.03, 5.75, 22.05], [1.42, 5.67, 23.17], [4.29, 5.65, 23.28], [2.8, 5.62, 24.35], [2.76, 8.38, 24.47], [0.19, 2.9, 24.62], [-0.02, 10.42, 25.45], [-5.38, 5.72, 46.93], [0.08, 2.62, 46.6], [3.03, 5.54, 46.77], [0.1, 5.39, 46.73], [0.25, 2.74, 44.07], [0.18, 5.5, 44.07], [-2.71, 2.64, 44.15], [2.91, 5.39, 43.96], [-2.69, 8.39, 41.25], [2.95, 5.4, 41.19], [0.1, 2.55, 41.19], [2.91, 8.12, 41.12], [2.99, 5.52, 38.44], [2.93, 8.23, 38.38], [0.08, 5.38, 38.37], [0.04, 2.41, 38.3], [-5.58, 5.5, 35.62], [0.06, 2.51, 35.56], [2.91, 5.35, 35.56], [0.02, 5.23, 35.48], [0.1, 2.63, 32.8], [0.04, 5.34, 32.74], [2.89, 8.18, 32.74], [2.84, 5.21, 32.67], [-2.72, 8.25, 30.0], [2.82, 5.36, 29.92], [0.03, 2.47, 29.91], [2.81, 8.06, 29.89], [2.94, 5.41, 27.11], [0.01, 11.0, 27.22], [-2.85, 8.17, 27.15], [-0.09, 2.3, 27.06], [-2.54, 2.87, 46.93], [-2.77, 5.47, 46.6], [0.19, 8.38, 46.77], [-2.75, 8.24, 46.73], [-2.6, 5.58, 44.07], [-2.67, 8.35, 44.07], [-5.56, 5.48, 44.15], [0.06, 8.23, 43.96], [0.16, 5.55, 41.25], [0.11, 8.25, 41.19], [-2.74, 5.4, 41.19], [0.06, 10.97, 41.12], [0.14, 8.37, 38.44], [0.09, 11.07, 38.38], [-2.76, 8.22, 38.37], [-2.81, 5.25, 38.3], [-2.73, 2.66, 35.62], [-2.78, 5.36, 35.56], [0.06, 8.2, 35.56], [-2.83, 8.08, 35.48], [-2.75, 5.48, 32.8], [-2.8, 8.18, 32.74], [0.04, 11.03, 32.74], [-0.0, 8.06, 32.67], [0.13, 5.37, 30.03], [-0.01, 8.16, 29.98], [-2.84, 5.38, 29.83], [-0.06, 10.87, 29.83], [0.14, 8.01, 27.19], [2.89, 8.25, 27.19], [-0.03, 5.25, 27.09], [-2.93, 5.23, 27.06]], "largest_force_eV_per_A": 0.038}, "notes_on_the_results": {"warnings": ["BaCu₂O₂'s bare levels, and so the dipole, are those of its partly filled plane, and may be far from a real surface's. So may the line-up, where the crystals hardly bond.", "The slab of Ba₂NF carries a field, by which its levels are put 0.19 eV lower at the interface than in its middle. The values are less sure for that.", "Alone, the slab of BaCu₂O₂ has rearranged, moving an atom of Cu by 1.2 Å. Its bare levels are that slab's, and the work is measured against it."]}, "run_times": ["structure search with the learned potential PET-MAD and D3 (144 atoms): 173 s on 16 vCPUs (AMD EPYC).", "r²SCAN+rVV10 potentials and edges of a bulk crystal in our DFT code, 2 runs (4 to 10 atoms): 5 to 6 s each on 16 vCPUs (AMD EPYC).", "HSE06 band edges of a bulk crystal in our DFT code, 2 runs (4 to 10 atoms): 5 to 7 s each on 16 vCPUs (AMD EPYC).", "r²SCAN+rVV10 relaxation of a slab in our DFT code, 3 runs (64 to 144 atoms): 151 to 484 s each on 16 vCPUs (Intel Xeon).", "r²SCAN+rVV10 single point of a slab in our DFT code, 3 runs (64 to 144 atoms): 82 to 520 s each on 16 vCPUs (Intel Xeon)."]}